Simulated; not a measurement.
{"property": "nucleation of a metal on a surface: a small cluster, flat against heaped", "metal": "Zn", "atoms": 5, "substrate": "β-Si₃N₄(10-10) with 4.5 NH₂ and 4.5 NH per nm²", "series": ["Zn clusters on β-Si₃N₄(10-10) with 4.5 NH₂ and 4.5 NH per nm², by the number of atoms", "Clusters of 5 atoms on β-Si₃N₄(10-10) with 4.5 NH₂ and 4.5 NH per nm², by the metal", "Clusters of 5 Zn atoms, by the substrate"], "slab": "The slab was cut from the bulk crystal, with six planes of Si. Its lowest layers are held at the bulk's places, and their cut bonds are capped with H. Its top was annealed with the learned potential PET-MAD-S 1.6, and r²SCAN+rVV10 then chose among several forms. Its cell has 120 atoms.", "method": "Plane-wave PAW DFT, with a dipole correction, a 2×2 k-mesh and 0.03 eV of Gaussian smearing, from which the energies are extrapolated to none. r²SCAN+rVV10 (cutoff 510 eV) chose the structures. PBEsol (510 eV) and rev-vdW-DF2 (510 eV) relaxed those again wherever they give a value, with no wider search. All are on r²SCAN+rVV10's lattice. In the DFT code each final energy had a search for lower electronic states with collinear spins, which doesn't try every magnetic order. There is no spin–orbit, zero-point or thermal term, and no vibrations were calculated. The free atom is in each method's lowest state, which needn't be the real atom's.", "search": "The learned potentials PET-MAD-S v1.6.0 and PET-OMat-S v1.0.0 (with D3) and a third one relaxed 490 random, grown and altered starts, and any that split or came within 4.3 Å of its periodic image was dropped. r²SCAN+rVV10 at 450 eV on a 1×1 k-mesh shifted off Γ began to relax 23 of their low structures, and went on with 9, of which 3 had the full settings. A potential also chose some of the relaxations' steps, but every structure here ends on DFT's own forces (at most 0.06 eV/Å, or 0.08 in the other relaxed methods).", "definitions": "A cluster is heaped if an atom sits on top of others, or stands over 1.2 Å above one and clearly further from the slab, so an upright one counts. Any other is called flat, and can be tilted, puckered or even three-dimensional. Either may be a saddle. One under which a bond of the slab has parted counts apart, as reacted. Reactions, alloying and defects weren't searched for. But for their difference, the energies are of the lower of flat and heaped, and a positive binding is a gain.", "known_errors": "This method missed our own marks against measurements. In r²SCAN+rVV10, dimers' binding on metals had a median error of 47% (0.09 eV; always guessing the measured median gives 34%), too strong in 6 of 14, with the right sign in 10 of 11 changes over 0.1 eV. Lone atoms' binding, nearly all on metals, had a median error of 26% (0.53 eV; always guessing the measured median gives 15%), too strong in 21 of 26, with the right sign in 48 of 62 changes over 0.1 eV. Whether the flat cluster of six is the lower gave the observed wetting in 50 of 59 pairs, and wrongly said 'wets' in 9 and 'does not wet' in 0, while guessing that metals alone are wetted gets 50. No nitride, silica or passivated face was among these. A search of twice the effort from another seed, on 25 random pairs of this sort, ended over 0.1 eV lower for 8 of 129 structures and as much higher for 1 (by at most 1.2 eV, or 11% of that one's binding against free atoms). It found 6 forms that the first hadn't, and missed 3. With a denser mesh (and a metal one layer thicker) or a wider sheet, the binding per atom of 12 clusters of four against free atoms moved by at most 0.09 eV (2%). Heaped less flat moved by at most 0.11 eV (10% of its mean size), but for one case whose new search missed the lowest heap, by 2.0 eV.", "doubts": ["Some of these results are doubtful; see the notes after them."], "note": "Its flat form's atoms differ in height by 1.3 Å, so that form isn't a level layer.", "energies_eV": {"heaped less flat, for the whole cluster (positive if flat is lower)": {"r²SCAN+rVV10": -1.25, "PBEsol": -1.33, "rev-vdW-DF2": -0.65}, "binding per atom, against lone adatoms": {"r²SCAN+rVV10": 0.43, "PBEsol": 0.48, "rev-vdW-DF2": 0.18}, "binding of the last atom, against a lone adatom": {"r²SCAN+rVV10": 0.36, "PBEsol": 0.45, "rev-vdW-DF2": 0.18}, "energy per atom over the bulk metal": {"r²SCAN+rVV10": 1.02, "PBEsol": 0.99, "rev-vdW-DF2": 0.73}, "binding per atom, against free atoms": {"r²SCAN+rVV10": 0.67, "PBEsol": 0.59, "rev-vdW-DF2": 0.38}, "binding against two clusters, of 3 and 2 atoms": {"r²SCAN+rVV10": 1.22, "PBEsol": 1.37, "rev-vdW-DF2": 0.72}}, "agreement_on_the_sign": {"heaped less flat, for the whole cluster (positive if flat is lower)": "all 3 methods agree", "binding per atom, against lone adatoms": "all 3 methods agree"}, "structures_in_r²SCAN+rVV10": {"surface_cell_ang": [[11.56, 0.0], [-1.57, 11.45]], "flat": {"shape": "planar", "raised_atoms": 0, "distances_between_neighbours_ang": [2.63, 2.65, 2.67, 2.69, 2.72], "each_atom's_nearest_in_the_slab_ang": ["H 2.71, H 3.03", "H 2.66, H 2.82", "H 2.85, H 2.87, H 2.87, N 2.89, H 2.90, N 3.20", "H 2.80, H 2.91, H 3.01, N 3.08, H 3.13", "H 2.71, H 2.90, H 3.01"], "heights_over_the_clean_slab's_highest_atom_but_H_ang": [0.88, 2.01, 0.68, 0.82, 0.91], "largest_move_of_a_slab_atom_but_H_ang": 0.08, "bader_charge_e": 0.09, "atoms'_Hirshfeld_moments_muB": [0.0, 0.0, 0.0, 0.0, 0.0], "moment_of_the_cell_muB": 0.0, "highest_filled_and_lowest_empty_level_on_the_mesh_from_the_vacuum_eV": [-4.18, -2.55], "binding_within_the_cluster_lifted_off_and_frozen_eV": 0.84, "binding_of_that_frozen_cluster_to_the_slab_eV": 1.25, "distance_to_its_periodic_image_ang": 6.4, "atoms_from_its_middle_ang": ["Zn -3.29 3.03 -0.18", "Zn 0.46 -2.50 0.95", "Zn -0.94 1.68 -0.38", "Zn 0.94 -0.15 -0.24", "Zn 2.83 -2.06 -0.15"], "nearest_slab_atoms_ang": ["H -1.69 -3.10 -0.50", "H -2.83 1.80 -2.54", "H 1.54 -2.00 -2.53", "H -0.63 -0.12 -2.56", "H 0.48 -4.90 -0.53", "H -0.45 4.49 -0.69", "N 0.44 4.14 -1.05", "H 3.96 0.56 -0.63", "H 1.81 2.60 -0.63", "H 3.62 -3.82 -2.46", "H -5.16 3.83 -2.42", "N 2.67 2.26 -1.05", "N -1.07 0.40 -3.31", "N -3.25 2.30 -3.32", "H -2.68 6.19 -0.68", "N 4.85 0.32 -1.05", "N 1.10 -1.50 -3.30", "H 6.11 -1.43 -0.64"]}, "heaped": {"shape": "three-dimensional", "raised_atoms": 1, "distances_between_neighbours_ang": [2.4, 2.53, 2.56, 2.64, 2.68, 2.68, 2.81, 2.84, 3.14], "each_atom's_nearest_in_the_slab_ang": ["N 4.34", "H 2.36", "H 2.90, H 3.33", "N 2.15, N 2.19", "H 2.88, H 3.14, H 3.16"], "heights_over_the_clean_slab's_highest_atom_but_H_ang": [2.99, 0.98, 1.44, 0.69, 1.7], "largest_move_of_a_slab_atom_but_H_ang": 0.2, "bader_charge_e": -0.04, "atoms'_Hirshfeld_moments_muB": [0.0, 0.0, 0.0, 0.0, 0.0], "moment_of_the_cell_muB": 0.0, "highest_filled_and_lowest_empty_level_on_the_mesh_from_the_vacuum_eV": [-4.58, -2.44], "binding_within_the_cluster_lifted_off_and_frozen_eV": 1.53, "binding_of_that_frozen_cluster_to_the_slab_eV": 1.82, "distance_to_its_periodic_image_ang": 8.2, "atoms_from_its_middle_ang": ["Zn -0.03 0.17 1.43", "Zn -0.59 -1.01 -0.58", "Zn -1.96 1.07 -0.12", "Zn 0.77 1.28 -0.87", "Zn 1.82 -1.51 0.14"], "nearest_slab_atoms_ang": ["N 2.78 1.62 -1.54", "N 0.60 3.35 -1.55", "H -0.84 -0.49 -2.86", "H 3.14 2.46 -1.09", "H 1.29 3.89 -1.03", "H 3.40 0.86 -1.24", "H -0.32 3.73 -1.25", "H 4.34 -1.17 -1.21", "H -2.89 1.30 -2.87", "H -1.48 -3.78 -1.01", "H 1.31 -2.37 -2.84", "H -3.67 -1.88 -0.98", "Si 2.91 1.73 -3.30", "N 1.84 0.55 -3.96", "N -0.85 -0.32 -3.87", "Si 0.71 3.63 -3.30"]}}, "lone_adatom": {"binding_against_the_free_atom_eV": {"r²SCAN+rVV10": 0.24, "PBEsol": 0.11, "rev-vdW-DF2": 0.2}, "in_r²SCAN+rVV10": {"each_atom's_nearest_in_the_slab_ang": ["H 2.80, H 2.92, H 2.98, N 3.04, H 3.08"], "heights_over_the_clean_slab's_highest_atom_but_H_ang": [0.86], "largest_move_of_a_slab_atom_but_H_ang": 0.04, "bader_charge_e": 0.02, "atoms'_Hirshfeld_moments_muB": [0.0], "moment_of_the_cell_muB": 0.0, "highest_filled_and_lowest_empty_level_on_the_mesh_from_the_vacuum_eV": [-4.94, -1.11]}}, "free_atom's_unpaired_electrons": {"r²SCAN+rVV10": 0.0, "PBEsol": 0.0, "rev-vdW-DF2": 0.0, "HSE06+D3(BJ)": 0.0}, "bulk_metal_cohesive_energy_eV": {"r²SCAN+rVV10": 1.69, "PBEsol": 1.58, "rev-vdW-DF2": 1.1}, "clean_slab_in_r²SCAN+rVV10": {"band_edges_from_the_vacuum_on_a_2x2_mesh_through_Gamma_eV": [-4.8, -0.71]}, "other_runs": "Those of the lone adatom, the clean slab and the other references are in this pair's record of two atoms, and each smaller cluster's in its own.", "notes_on_the_results": {"doubts": ["Under the heaped cluster of 4, a slab atom over 4.5 Å away moved by 1.3 Å, so its energy may include a change of the surface itself."]}, "run_times": ["relaxations with a learned potential, and not DFT, 5 runs (125 atoms): 1 to 35 s each on one shared H100.", "search for a cluster's structures on the learned potential PET-MAD-S v1.6.0 (125 atoms): 1,369 s on 8 vCPUs (AMD EPYC).", "search for a cluster's structures on the learned potential PET-OMat-S v1.0.0 (125 atoms): 1,308 s on 8 vCPUs (AMD EPYC).", "r²SCAN+rVV10 points of a first look at a cluster, in the DFT code, 13 runs (125 atoms): 11 to 14 s each on one H100.", "r²SCAN+rVV10 points of a first look at a cluster (first steps chosen on PET-MAD-S v1.6.0, corrected to them), in the DFT code, 4 runs (125 atoms): 22 to 45 s each on one H100.", "r²SCAN+rVV10 points of a first look at a cluster (first steps chosen on PET-OMat-S v1.0.0, corrected to them), in the DFT code, 6 runs (125 atoms): 20 to 27 s each on one H100.", "r²SCAN+rVV10 points that relax a cluster, in the DFT code, 9 runs (125 atoms): 13 to 34 s each on one H100.", "r²SCAN+rVV10 points that relax a cluster, with the search for lower states, in the DFT code, 3 runs (125 atoms): 22 to 24 s each on one H100.", "PBEsol points that relax a cluster, with the search for lower states, in the DFT code, 2 runs (125 atoms): 17 to 29 s each on one H100.", "rev-vdW-DF2 points that relax a cluster, with the search for lower states, in the DFT code, 2 runs (125 atoms): 31 to 34 s each on one H100.", "r²SCAN+rVV10 single points of a cluster lifted off its slab, with the search for lower states, in the DFT code, 2 runs (5 atoms): 10 to 11 s each on one H100."]}